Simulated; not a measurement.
{"series": "Adsorption of chlorinating gases on Si(100)-(2×1), with one Cl on each dimer atom", "what_changes": "the gas", "about": "These values are gathered from the members' own records, and the series may have further members that aren't given here. A pair of members is compared in the methods that have both. The methods disagree on it if two put it in opposite orders, each by more than any stated margin, and it's otherwise too close to tell if one is within that margin. Signs are counted likewise. A percentage is null where the mean size is within the margin. Agreement between methods doesn't show that they're right.", "quantities": [{"quantity": "adsorption energy, in eV", "methods_and_checks": ["Plane-wave PAW DFT, with one adsorbate in a periodic slab's cell. A learned potential proposed the poses, r²SCAN+rVV10 relaxed the best, and the other functionals took its lowest structure, which they relaxed again on metals and left as it was elsewhere, so another form may be lower in them. Each value is for the lowest structure found in which the adsorbate stays whole, counted from the clean slab and the free adsorbate, and is negative for binding. A member that reacted in every start, or in effect in its lowest structure, is missing. Reactions weren't searched for and no barrier was calculated, so a member with no remark on a lower product may be only metastable too. Members can also differ in their cell, as each one's coverage shows, and unlike surfaces in their slab's thickness and in how fully they're ended."], "members": [{"member": "HCl", "note": "0.8 per nm²; no bond to the surface; its class is unchecked against measurements", "r²SCAN+rVV10": -0.16, "rev-vdW-DF2": -0.13, "RPBE-D3": -0.14, "HSE06-D3": -0.16, "ωB97M-V": -0.16}, {"member": "Cl2", "note": "0.8 per nm²; no bond to the surface; the search also met a lower product of a reaction, at -1.62 eV in r²SCAN+rVV10; its class is unchecked against measurements", "r²SCAN+rVV10": -0.18, "rev-vdW-DF2": -0.16, "RPBE-D3": -0.14, "HSE06-D3": -0.19, "ωB97M-V": -0.19}, {"member": "BCl3", "note": "0.8 per nm²; no bond to the surface; its class is unchecked against measurements", "r²SCAN+rVV10": -0.25, "rev-vdW-DF2": -0.23, "RPBE-D3": -0.22, "HSE06-D3": -0.3, "ωB97M-V": -0.29}, {"member": "SOCl2", "note": "0.8 per nm²; no bond to the surface; the search also met a lower product of a reaction, at -2.55 eV in r²SCAN+rVV10; its class is unchecked against measurements", "r²SCAN+rVV10": -0.3, "rev-vdW-DF2": -0.26, "RPBE-D3": -0.25, "HSE06-D3": -0.34, "ωB97M-V": -0.33}], "agreement": {"margin": 0.05, "all methods": {"on_each_member's_sign": {"agree": 4, "disagree": 0}, "on_each_pair's_order": {"agree": 4, "disagree": 0, "too_close_to_tell": 2}}, "rev-vdW-DF2 against r²SCAN+rVV10": {"on_each_member's_sign": {"agree": 4, "disagree": 0}, "on_each_pair's_order": {"agree": 4, "disagree": 0, "too_close_to_tell": 2}, "mean_difference": 0.0275, "mean_absolute_difference_as_percent_of_the_mean_size": 12.4, "mean_absolute_difference_in_changes_between_members_as_percent_of_their_mean_size": 14.3}, "RPBE-D3 against r²SCAN+rVV10": {"on_each_member's_sign": {"agree": 4, "disagree": 0}, "on_each_pair's_order": {"agree": 4, "disagree": 0, "too_close_to_tell": 2}, "mean_difference": 0.035, "mean_absolute_difference_as_percent_of_the_mean_size": 15.7, "mean_absolute_difference_in_changes_between_members_as_percent_of_their_mean_size": 20.4}, "HSE06-D3 against r²SCAN+rVV10": {"on_each_member's_sign": {"agree": 4, "disagree": 0}, "on_each_pair's_order": {"agree": 4, "disagree": 0, "too_close_to_tell": 2}, "mean_difference": -0.025, "mean_absolute_difference_as_percent_of_the_mean_size": 11.2, "mean_absolute_difference_in_changes_between_members_as_percent_of_their_mean_size": 36.7}, "ωB97M-V against r²SCAN+rVV10": {"on_each_member's_sign": {"agree": 4, "disagree": 0}, "on_each_pair's_order": {"agree": 4, "disagree": 0, "too_close_to_tell": 2}, "mean_difference": -0.02, "mean_absolute_difference_as_percent_of_the_mean_size": 9.0, "mean_absolute_difference_in_changes_between_members_as_percent_of_their_mean_size": 28.6}}}]}